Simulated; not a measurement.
{"series": "Adsorption of Hacac on H-ended Si", "what_changes": "the face", "about": "These values are gathered from the members' own records, and the series may have further members that aren't given here. A pair of members is compared in the methods that have both. The methods disagree on it if two put it in opposite orders, each by more than any stated margin, and it's otherwise too close to tell if one is within that margin. Signs are counted likewise. A percentage is null where the mean size is within the margin. Agreement between methods doesn't show that they're right.", "quantities": [{"quantity": "adsorption energy, in eV", "methods_and_checks": ["Plane-wave PAW DFT, with one adsorbate in a periodic slab's cell. A learned potential proposed the poses, r²SCAN+rVV10 relaxed the best, and the other functionals took its lowest structure, which they relaxed again on metals and left as it was elsewhere, so another form may be lower in them. Each value is for the lowest structure found in which the adsorbate stays whole, counted from the clean slab and the free adsorbate, and is negative for binding. A member that reacted in every start, or in effect in its lowest structure, is missing. Reactions weren't searched for and no barrier was calculated, so a member with no remark on a lower product may be only metastable too. Members can also differ in their cell, as each one's coverage shows, and unlike surfaces in their slab's thickness and in how fully they're ended."], "members": [{"member": "Si(100)-(2×1), with one H on each dimer atom", "note": "0.8 per nm²; no bond to the surface; the search also met a lower product of a reaction, at -1.13 eV in r²SCAN+rVV10; its class is unchecked against measurements", "r²SCAN+rVV10": -0.39, "rev-vdW-DF2": -0.35, "RPBE-D3": -0.28, "HSE06-D3": -0.44, "ωB97M-V": -0.55}, {"member": "Si(110), with one H on each top Si atom", "note": "0.8 per nm²; no bond to the surface; the search also met a lower product of a reaction, at -1.05 eV in r²SCAN+rVV10; its class is unchecked against measurements", "r²SCAN+rVV10": -0.4, "rev-vdW-DF2": -0.4, "RPBE-D3": -0.38, "HSE06-D3": -0.46, "ωB97M-V": -0.48}, {"member": "Si(111), with one H on each top Si atom", "note": "0.9 per nm²; no bond to the surface; the search also met a lower product of a reaction, at -1.09 eV in r²SCAN+rVV10; its class is unchecked against measurements", "r²SCAN+rVV10": -0.35, "rev-vdW-DF2": -0.36, "RPBE-D3": -0.34, "HSE06-D3": -0.43, "ωB97M-V": -0.43}], "agreement": {"margin": 0.05, "all methods": {"on_each_member's_sign": {"agree": 3, "disagree": 0}, "on_each_pair's_order": {"agree": 0, "disagree": 2, "too_close_to_tell": 1}}, "rev-vdW-DF2 against r²SCAN+rVV10": {"on_each_member's_sign": {"agree": 3, "disagree": 0}, "on_each_pair's_order": {"agree": 0, "disagree": 0, "too_close_to_tell": 3}, "mean_difference": 0.01, "mean_absolute_difference_as_percent_of_the_mean_size": 4.4, "mean_absolute_difference_in_changes_between_members_as_percent_of_their_mean_size": null}, "RPBE-D3 against r²SCAN+rVV10": {"on_each_member's_sign": {"agree": 3, "disagree": 0}, "on_each_pair's_order": {"agree": 0, "disagree": 0, "too_close_to_tell": 3}, "mean_difference": 0.0467, "mean_absolute_difference_as_percent_of_the_mean_size": 12.3, "mean_absolute_difference_in_changes_between_members_as_percent_of_their_mean_size": null}, "HSE06-D3 against r²SCAN+rVV10": {"on_each_member's_sign": {"agree": 3, "disagree": 0}, "on_each_pair's_order": {"agree": 0, "disagree": 0, "too_close_to_tell": 3}, "mean_difference": -0.0633, "mean_absolute_difference_as_percent_of_the_mean_size": 16.7, "mean_absolute_difference_in_changes_between_members_as_percent_of_their_mean_size": null}, "ωB97M-V against r²SCAN+rVV10": {"on_each_member's_sign": {"agree": 3, "disagree": 0}, "on_each_pair's_order": {"agree": 0, "disagree": 0, "too_close_to_tell": 3}, "mean_difference": -0.107, "mean_absolute_difference_as_percent_of_the_mean_size": 28.1, "mean_absolute_difference_in_changes_between_members_as_percent_of_their_mean_size": null}}}]}